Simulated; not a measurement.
{"material": "amorphous Si₄₇Ta₃₃Sc₂₀ oxide", "family": "silicate, aluminate and oxynitride glasses", "design": {"Al": 0, "Mg": 0, "Sr": 0, "La": 0, "Y": 0, "Sc": 20, "Ta": 33, "Ti": 0, "nitrogen": 0}, "nominal_atomic_percent": {"Si": 15.33, "Ta": 10.77, "Sc": 6.53, "O": 67.37}, "method": "One small cell of this glass, which a learned potential quenched from the melt. r²SCAN in the DFT code relaxed the atoms without spin, in a cell whose volume the potential had set, and HSE06 was run on the result. A gap lies between a cell's highest filled and lowest empty levels at Γ, so tail and defect states count. The formation energy is from the elements' crystals and O₂ and N₂ molecules, with no correction. The quench is many orders of magnitude faster than any real melt's, and the glass has no hydrogen or pores, so a deposited film may be denser or lighter. This composition may crystallise or unmix when it is really melted.", "check_against_measurements": "None of these values has been checked against measurements.", "atoms_in_the_cell": {"O": 54, "Sc": 5, "Si": 12, "Ta": 9}, "shows_crystalline_order": false, "formation_energy_ev_per_atom": -3.048, "r2scan_gap_ev": 4.02, "hse06_gap_ev": 5.162, "relaxation": {"converged": true, "steps": 7, "energy_change_ev": -0.199, "largest_force_left_ev_per_angstrom": 0.057}, "structure_from_the_learned_potential": {"cubic_cell_side_angstrom": 10.562, "positions_angstrom": {"O": [[8.589, 5.273, 9.154], [2.196, 10.182, 8.55], [8.673, 5.205, 3.602], [0.578, 4.041, 9.612], [3.153, 5.218, 9.241], [6.121, 0.752, 0.904], [6.474, 4.2, 4.645], [8.235, 3.335, 7.365], [4.171, 10.482, 6.058], [0.774, 9.039, 6.723], [0.131, 9.031, 9.379], [6.409, 9.016, 5.782], [1.421, 5.348, 4.305], [2.625, 1.461, 10.433], [5.109, 7.625, 0.331], [3.236, 1.85, 7.862], [2.433, 1.931, 5.295], [3.848, 0.841, 2.232], [9.202, 0.434, 2.804], [9.002, 9.228, 5.514], [6.711, 2.727, 9.651], [10.472, 2.793, 4.676], [5.433, 2.87, 2.355], [3.043, 4.333, 6.479], [5.693, 4.502, 7.353], [1.708, 7.141, 2.334], [5.961, 5.627, 9.684], [4.306, 7.566, 7.773], [2.932, 3.286, 1.669], [6.605, 6.921, 2.868], [4.681, 0.156, 9.325], [7.86, 4.815, 1.12], [8.159, 1.352, 5.176], [0.67, 3.612, 6.919], [8.115, 2.725, 2.806], [0.466, 9.504, 1.615], [10.413, 0.732, 7.701], [2.917, 7.625, 4.713], [1.227, 1.291, 2.202], [7.854, 7.479, 0.493], [6.47, 0.753, 3.45], [7.994, 8.351, 7.882], [2.659, 7.766, 10.205], [0.601, 10.2, 4.26], [8.008, 10.37, 9.924], [10.125, 4.059, 1.661], [10.522, 6.692, 0.175], [7.97, 6.846, 5.783], [6.717, 0.789, 7.671], [3.761, 4.148, 3.953], [4.85, 5.268, 1.703], [0.282, 7.639, 4.511], [5.261, 6.298, 5.333], [4.964, 2.316, 5.859]], "Sc": [[8.719, 8.582, 9.649], [2.148, 3.779, 8.331], [6.286, 0.57, 5.794], [4.382, 8.244, 5.904], [9.627, 2.178, 6.49]], "Si": [[3.206, 0.709, 9.106], [1.664, 6.936, 3.986], [7.836, 8.394, 6.305], [8.077, 1.322, 3.563], [4.237, 3.968, 2.398], [2.629, 1.697, 1.506], [0.041, 9.037, 5.274], [5.442, 1.276, 2.228], [0.234, 0.118, 2.743], [3.625, 1.435, 6.239], [8.679, 4.149, 2.4], [0.646, 9.944, 8.093]], "Ta": [[7.088, 5.963, 4.393], [4.798, 4.408, 5.648], [1.46, 3.646, 5.181], [7.106, 4.191, 8.545], [4.204, 6.736, 9.409], [9.866, 4.936, 10.521], [1.204, 7.994, 0.731], [6.408, 6.406, 0.977], [6.521, 0.806, 9.544]]}}, "structure_relaxed_by_dft": {"cubic_cell_side_angstrom": 10.562, "positions_angstrom": {"O": [[8.584, 5.275, 9.152], [2.201, 10.167, 8.533], [8.683, 5.155, 3.62], [0.55, 4.072, 9.595], [3.144, 5.239, 9.216], [6.052, 0.879, 0.829], [6.45, 4.186, 4.669], [8.231, 3.38, 7.288], [4.171, 10.489, 6.1], [0.752, 9.027, 6.729], [0.107, 9.055, 9.388], [6.391, 9.026, 5.791], [1.387, 5.378, 4.345], [2.659, 1.366, 10.472], [5.101, 7.639, 0.373], [3.201, 1.871, 7.892], [2.407, 1.913, 5.332], [3.865, 0.802, 2.274], [9.219, 0.424, 2.757], [8.99, 9.203, 5.518], [6.803, 2.737, 9.601], [10.501, 2.79, 4.627], [5.403, 2.865, 2.428], [3.031, 4.351, 6.495], [5.676, 4.543, 7.362], [1.767, 7.145, 2.353], [5.917, 5.634, 9.694], [4.358, 7.561, 7.801], [2.933, 3.243, 1.686], [6.637, 6.881, 2.886], [4.711, 0.133, 9.236], [7.893, 4.823, 1.105], [8.177, 1.329, 5.135], [0.668, 3.591, 6.873], [8.105, 2.705, 2.76], [0.517, 9.487, 1.657], [10.421, 0.73, 7.67], [2.91, 7.646, 4.756], [1.251, 1.277, 2.24], [7.832, 7.451, 0.449], [6.496, 0.713, 3.396], [7.982, 8.362, 7.881], [2.673, 7.791, 10.239], [0.577, 10.228, 4.294], [7.973, 10.366, 9.934], [10.141, 4.044, 1.632], [10.505, 6.711, 0.218], [7.93, 6.834, 5.811], [6.806, 0.818, 7.623], [3.714, 4.148, 3.983], [4.819, 5.253, 1.709], [0.283, 7.668, 4.484], [5.249, 6.306, 5.306], [4.948, 2.326, 5.876]], "Sc": [[8.699, 8.586, 9.643], [2.129, 3.815, 8.304], [6.28, 0.601, 5.802], [4.384, 8.257, 5.925], [9.629, 2.177, 6.47]], "Si": [[3.222, 0.682, 9.1], [1.666, 6.944, 4.023], [7.815, 8.392, 6.308], [8.083, 1.3, 3.521], [4.217, 3.966, 2.423], [2.66, 1.651, 1.535], [0.025, 9.043, 5.282], [5.445, 1.278, 2.222], [0.25, 0.109, 2.763], [3.622, 1.445, 6.262], [8.693, 4.132, 2.377], [0.642, 9.94, 8.097]], "Ta": [[7.11, 5.928, 4.402], [4.78, 4.455, 5.661], [1.476, 3.632, 5.146], [7.128, 4.199, 8.5], [4.225, 6.723, 9.422], [9.847, 4.964, 10.525], [1.224, 7.971, 0.763], [6.391, 6.427, 0.982], [6.529, 0.816, 9.498]]}}, "run_times": ["a learned potential's quench at 7 K/ps in LAMMPS, 4 melts to a run, 4 runs (399 to 402 atoms): 2,852 to 2,898 s each on 4 vCPUs (AMD EPYC).", "a learned potential's quench of 6 small cells in LAMMPS (80 atoms): 245 s on 4 vCPUs (AMD EPYC).", "r²SCAN relaxation, 6 runs (79 to 83 atoms): 32 to 65 s each on 16 vCPUs (AMD EPYC, Intel Xeon).", "r²SCAN single point, 6 runs (79 to 83 atoms): 5 to 6 s each on 16 vCPUs (AMD EPYC).", "HSE06 single point, 6 runs (79 to 83 atoms): 13 to 23 s each on 16 vCPUs (AMD EPYC, Intel Xeon)."]}